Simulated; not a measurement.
{"formula": "Cd2(PO4)(OH)", "space_group": "P-1", "property": "band gap", "method": {"name": "HSE06, without phonons or spin–orbit coupling, but for the values that name the coupling", "program": "dft", "known_error": "In our tests on crystals other than halides to which it gave 4 to 6 eV, HSE06 missed 14 measured band gaps by 0.4 eV on average, nearly always too narrow, and 28 edges of absorption by as much, either way."}, "notes": ["Coordinates of k are in the reciprocal axes of the conventional cell."], "structure": {"cell": {"a": 6.06, "b": 6.081, "c": 6.68, "alpha": 79.38, "beta": 78.16, "gamma": 85.87}, "sites": [["Cd", "2i", 0.0309, 0.253, 0.313], ["Cd", "2i", 0.3726, 0.7505, 0.0149], ["H", "2i", 0.4247, 0.4213, 0.3328], ["P", "2i", 0.1665, 0.2399, 0.7784], ["O", "2i", 0.0083, 0.7436, 0.0197], ["O", "2i", 0.0585, 0.1122, 0.6442], ["O", "2i", 0.23, 0.4737, 0.6576], ["O", "2i", 0.3659, 0.4038, 0.2122], ["O", "2i", 0.3798, 0.1081, 0.8362]], "relaxed_in": "r²SCAN", "starting_structure": "a guess, made by putting other elements into another crystal's structure, and relaxing or resizing it with learned potentials"}, "values": {"band_gap_eV": 4.07, "gap_type": "indirect", "valence_top_at": "zone-boundary point k = (0.5, 0, 0.5)", "conduction_bottom_at": "Γ", "least_direct_gap_eV": 4.16, "least_direct_gap_at": "Γ", "band_gap_with_spin_orbit_eV": 4.07}, "ground_state": {"method": "r²SCAN", "program": "dft", "energy_above_hull_meV_per_atom": 9, "band_gap_eV": 2.9, "magnetic_order": "none"}, "notes_on_the_results": {"notes": ["Spin–orbit coupling doesn't change the gap in r²SCAN on this structure, and so is taken not to change HSE06's."]}, "run_times": {"this_property": ["HSE06 single point with band energies (18 atoms, 48 k-points, bands at 4 k-points): 22 s on 16 vCPUs (Intel Xeon).", "r²SCAN+SOC single point with band energies (18 atoms, 48 k-points, with a search for the band edges over many further k-points): 25 s on 16 vCPUs (Intel Xeon).", "Together these used 13 vCPU-minutes.", "Of these, the runs added for a study of the band edges with spin–orbit coupling (methods run: r²SCAN+SOC) used 6.7 vCPU-minutes.", "A calculation may also rest on runs that weren't added for it."]}}